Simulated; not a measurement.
{"formula": "La5Si2C2", "space_group": "Pbam", "property": "orbital make-up of the electronic states", "method": {"name": "r²SCAN, with Löwdin's projections of the states", "program": "our DFT code", "known_error": "In our tests on 61 crystals, our DFT code and VASP agreed within 0.05 eV on a centre and 1 point on a share nine times in ten, but another choice of orbitals often changes a share by 10 to 60% of itself, and typically moves a centre by 0.1 eV, or by 0.3 for an early metal's d and 0.7 for a metal's p."}, "notes": ["Our DFT code projects the states on free atoms' orbitals, made orthogonal by Löwdin's method, and our own script averages over energy, so counts and shares are approximate.", "A shell's centre is the mean energy of the middle 80% of its filled states, over all its element's atoms, and its marks are the means around their 10% and 90% points. Its count includes its share of the bonds, so a formally empty shell has one too.", "Energies are from the Fermi level, and states are counted down to −12 eV, or −17 for La 5d, Si 3p and C 2p. A shell may have gaps between its marks, so its centre is a mean and needn't be a level. Weight in a distant band can pull a mark far out, and the centre too.", "Densities of states are of both spins, and are converged to about 5%, except beside narrow peaks and in dips. Those at the Fermi level are averaged over about 0.1 eV, so beside a steep edge they take in its tail.", "The rest of the states lies in shells that aren't named, such as most elements' outer s, or in no orbital, as between the atoms. Most metals' empty p shells aren't projected on, so their neighbours' counts and shares take in part of that weight.", "The d shell of La is wide enough to take in part of the neighbours' states, so its weight in the filled states and at the Fermi level can be too high.", "The f shell of La is empty in the free atom, so its count is mixed in from other states, and its weight in the filled states and at the Fermi level depends much on the projection.", "The remaining notes are on the crystal's structure and ground state.", "r²SCAN can give a metal moments that are too large, or that the real one lacks, and can choose the wrong order."], "structure": {"cell": {"a": 8.196, "b": 12.954, "c": 4.314}, "sites": [["La", "2a", 0, 0, 0], ["La", "4g", 0.1785, 0.2883, 0], ["La", "4h", 0.1655, 0.5625, 0.5], ["Si", "4h", 0.0399, 0.8286, 0.5], ["C", "4g", 0.0425, 0.4542, 0]], "relaxed_in": "r²SCAN", "starting_structure": "a guess, made by putting other elements into another crystal's structure, and relaxing or resizing it with learned potentials"}, "values": {"filled_shells": {"La 5d": {"electrons_per_atom": 2.1, "centre_eV": -2.05, "lower_mark_eV": -6.3, "upper_mark_eV": -0.6}, "La 4f": {"electrons_per_atom": 0.2, "centre_eV": -1.52, "lower_mark_eV": -5.2, "upper_mark_eV": -0.4}, "Si 3p": {"electrons_per_atom": 3.1, "centre_eV": -1.55, "lower_mark_eV": -2.4, "upper_mark_eV": -0.8}, "C 2p": {"electrons_per_atom": 3.0, "centre_eV": -3.89, "lower_mark_eV": -9.3, "upper_mark_eV": -1.0}}, "states_at_the_fermi_level_per_eV_per_atom": 0.16, "mean_states_per_eV_per_atom_in_ranges_from_the_fermi_level": {"−1.5 to 0 eV": 0.74, "−0.3 to 0 eV": 0.15, "0 to 0.3 eV": 0.5, "0 to 1.5 eV": 0.89}, "shares_at_the_fermi_level_percent": {"La 5d": 62, "Si 3p": 12, "La 4f": 10, "C 2p": 7, "the rest": 10}, "states_at_the_fermi_level_per_eV_per_atom_of_its_element": {"La 5d": 0.17, "La 4f": 0.029, "Si 3p": 0.084, "C 2p": 0.046}}, "ground_state": {"method": "r²SCAN", "program": "our DFT code", "energy_above_hull_meV_per_atom": 0, "magnetic_order": "antiferromagnetic"}, "notes_on_the_results": {"notes": ["Within 1.5 eV of the Fermi level the density of states, per eV and atom and averaged over about 0.1 eV, is highest (1.51) at the upper end of that range. Within 1.5 eV of the Fermi level it is lowest (0.13) at −0.05 eV."]}, "run_times": {"this_property": ["Our DFT code, r²SCAN single point with density of states (18 atoms, 120 k-points, 600-point k-mesh for the density of states, spin-polarised): 3.5 min on 16 vCPUs (AMD EPYC)."]}}